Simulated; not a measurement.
{"formula": "RbCu2AuS2", "space_group": "C2/m", "property": "effective masses", "method": {"name": "r²SCAN+rVV10 without spin–orbit coupling or phonons, as the bare bands' conductivity masses, averaged over each edge's carriers at 300 K", "program": "The DFT code and BoltzTraP2 26.3.1", "known_error": "In our tests against HSE06 with spin–orbit coupling, r²SCAN's mean masses were 8% off for the electrons of 12 semiconductors and 13% off for the holes of nine, which were mostly too light."}, "notes": ["A carrier's mass is the harmonic mean over directions.", "The distance to the next band is the least at one k-point, among the states within 0.1 eV of the edge.", "Spin–orbit coupling on its heavy atoms can change the masses markedly.", "Coordinates of k are in the reciprocal axes of the conventional cell.", "The remaining notes are on the crystal's structure and ground state.", "r²SCAN+rVV10 puts Cu's and Ag's filled d levels too high, so such a compound's gap is typically 0.6 to 1.1 eV too narrow, and can close."], "structure": {"cell": {"a": 9.725, "b": 5.238, "c": 5.763, "beta": 90.92}, "sites": [["Rb", "2a", 0, 0, 0], ["Cu", "4f", 0.25, 0.25, 0.5], ["Au", "2d", 0, 0.5, 0.5], ["S", "4i", 0.3228, 0, 0.7738]], "relaxed_in": "r²SCAN+rVV10", "starting_structure": "a guess, made by putting other elements into another crystal's structure, and relaxing or resizing it with learned potentials"}, "values": {"electron_mass_mₑ": 0.46, "electron_masses_by_direction_mₑ": {"at 12° from a": 0.33, "along b": 0.39, "at 12° from the normal to the ab plane": 1.0}, "electron_density_of_states_mass_mₑ": 0.51, "effective_density_of_conduction_states_at_300_K_per_cm3": 9.2e+18, "conduction_bottom_at": "Γ", "distance_to_the_next_conduction_band_eV": 0.97, "hole_mass_mₑ": 0.65, "hole_masses_by_direction_mₑ": {"along b": 0.39, "at 18° from a": 0.7, "at 18° from the normal to the ab plane": 1.6}, "hole_density_of_states_mass_mₑ": 0.71, "effective_density_of_valence_states_at_300_K_per_cm3": 1.5e+19, "valence_top_at": "zone-boundary point k = (0, 0, 0.5)", "distance_to_the_next_valence_band_eV": 0.08}, "ground_state": {"method": "r²SCAN+rVV10", "program": "dft", "energy_above_hull_meV_per_atom": 39, "magnetic_order": "none"}, "run_times": {"this_property": ["r²SCAN+rVV10 single point with band energies (6 atoms, 60 k-points, bands at 114 k-points): 11 s on 4 vCPUs (Intel Xeon).", "r²SCAN+rVV10 single point with band energies, 4 runs (6 atoms, 60 k-points): from 5 s (bands at 263 k-points) to 8 s (bands at 320 k-points) on 16 vCPUs, summing to 25 s.", "BoltzTraP2, band interpolation and Boltzmann transport (6 atoms, 3 bands, 635 irreducible k-points): 7 s on 4 vCPUs (Intel Xeon).", "Together these used 7.9 vCPU-minutes."]}}